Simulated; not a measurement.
{"series": "Thermal ALD from Rh(C2H4)2Cp and H2O", "what_changes": "the film or its face", "about": "These values are gathered from the members' own records, and the series may have further members that aren't given here. A pair of members is compared in the methods that have both. The methods disagree on it if two put it in opposite orders, each by more than any stated margin, and it's otherwise too close to tell if one is within that margin. Signs are counted likewise. A percentage is null where the mean size is within the margin. Agreement between methods doesn't show that they're right.", "quantities": [{"quantity": "the lowest temperature at which the film grows, limited or not, in K", "methods_and_checks": ["Our own mean-field simulations of thermal ALD on one face of the film, every 25 °C from 50 to 650 °C, with rate constants from plane-wave DFT: rev-vdW-DF2's structures and vibrations, and each functional's single points. Doses are 10 Pa of the precursor for 2 s and 100 Pa of each co-reactant for 10 s. optB88-vdW is close kin to rev-vdW-DF2, and RPBE has no dispersion, which can give a molecule a false barrier to landing. The model has only the film's own surface and buries free carbon only where a quantity says so, so it can miss the decomposition that ends a real window. It assumes that by-products never return, so that an uphill cycle can run, that a dose of Si or B limits itself, and that just one layer of a compound film can react in a cycle, and mixes freely. It also assumes that H and a co-reactant's own species don't crowd the precursor's, though in DFT's layers they do. Many windows rest on that, so a note gives rev-vdW-DF2's value with shared crowding where it differs. Each cycle has its own list of steps, whose choice can change a carbon-bearing precursor's growth hundreds of times, and decide whether there is any. A full layer can jam, since a step's products need their whole size in it, which can give a false lack of growth. Growth can be very sensitive to those sizes: making one residue 7% smaller cut one cycle's a hundredfold, and giving fragments that differ only in H their own sizes, in place of one, moved some onsets by over 200 K, in several functionals alike. Growth counts as the film's where it's near its composition, the precursor doesn't go on depositing with its residues, and no one foreign solid stays favoured, with over one atom a nm² of its foreign elements on the face, through all the doses (in unlimited growth, the precursor's) of the last cycle, or of most of the last ones where they swing. One usually is after some dose, so a real film may be impure. Growth doesn't count as self-limited where a longer dose of the precursor, or of a co-reactant with Al or Zn, was found to raise the deposit steeply, to several layers. All four functionals put every checked deposition from a halide, a carbonyl or RuO4 too far uphill, by about half of its enthalpy's mean size, so a lack of growth, or etching, may be false even where they agree. This model missed our pass mark against published processes (70% of each outcome right, and temperatures within 50 K, better than guessing their median and 75% in order). So did an earlier version, whose cases guided its changes. It ran at its own doses, on flat faces, and is fitted to no case, but wasn't built blind to any. Growth counted, self-limited or not, at any temperature that the paper tried, unless one foreign solid stayed favoured. The figures are rev-vdW-DF2's. Its new cases are too few for a pass. Of 6 processes that grew the metal, it grew it in 3, but all of those are just old cases with one more dose. In 6 that grew an oxide or a nitride, it grew no metal, but nothing else either. For 7 precursors, its temperatures of decomposition were a mean 219 K from the published ones (42% of the absolute temperature; +162 K with its sign), or 120 K (23%; +40 K) if their carbon can become graphite, against 85 K for guessing their median. Many of the published ones are only upper bounds, and one is disputed. On the old cases, which are no test of the changes, it grew the metal in 19 of the 24 that did (RPBE in 4, and rev-vdW-DF2 in 2 if every adsorbate crowds every other), and wrongly in 3 of the 11 that didn't. It was off by 78 K (16%; +58 K) in 18 lowest reported temperatures of growth, against 47 K for guessing, and by 267 K (50%; +255 K) in 8 of decomposition, or 126 K (24%; +37 K) with graphite, against 86 K. Temperatures outside 50 to 650 °C count as those ends, and without graphite 9 of the 15 precursors didn't decompose below 650 °C. Most of the processes that grew the metal burn the ligands of Ru, Rh or Ir, and none confirms the model's growth from a chloride, or of a silicide or an aluminide. The model also missed our pass mark on published processes for Co, Cu, Ni, Pt, W and four nitrides, with no silicide or aluminide among them. They were listed beforehand, but the model was then changed after runs on closely related cycles, and a few weren't calculated. In rev-vdW-DF2 it grew the metal in 13 of 15 that did (7 if every adsorbate crowds every other, and 4 in RPBE), though two of those were only a Cu precursor's own decomposition. The count stayed at 13 until more of nitrogen's steps were added, which made it 14, but that came after these results had been seen, so the gain is no test. It grew the metal in just 2 of 12 more that had been set aside as poorer tests. It grew a conducting nitride in 2 of 10 that did, and only from 450 °C. Of 28 that gave an oxide, another nitride or nothing, it wrongly grew the conductor in 11 (4 with that crowding), and nothing in 14. With O₂ or O₃ as the only co-reactant, all 12 processes of Co, Cu, Ni and W really gave oxides, but it gave the metal in 7. It was off by a mean 122 K (23% of the absolute temperature; +89 K with its sign) in 11 lowest reported temperatures of growth, most of all on the nitrides, against 79 K for guessing their median. In 11 temperatures of decomposition, many only bounds and none on Cu or Ni, it was off by 264 K (51%; +264 K), or 135 K (26%; +84 K) with graphite, against 66 K. Those figures count as 650 °C the 2 that didn't grow below that, and the 7 that didn't decompose (1 with graphite)."], "members": [{"member": "Rh(100)", "note": "With shared crowding, none. The cycles already deposit from 473 K in rev-vdW-DF2 (solid C) and 523 K in RPBE (solid C), and only the favouring of that solid keeps this from counting. How much of it would form wasn't calculated. At 325 °C rev-vdW-DF2 favours solid C after Rh(C2H4)2Cp, by 0.68 eV an atom. The model keeps such atoms on top, for another dose to remove, so a real film may be less pure, or that solid. As the precursor lands, a ligand already lets go of much of its hold on the metal, so its binding includes that, and its first barriers aren't those of the whole molecule. Whether a search finds such a form is partly chance, and can make similar precursors' binding differ by over 2 eV. The precursor's carbon has no sink in the model's main runs, so any that stays shuts the face, and limits the growth by assumption. A lack of deposition by the precursor alone, or a window's upper end, is therefore no sign that it's stable. In the other limit, if its carbon can also become graphite with no barrier, which may be too easy, the precursor alone first goes on depositing at 225 °C in rev-vdW-DF2. Only bare C atoms and chains become graphite, so any other fragments can jam the face, and delay that by over 100 K. Near or below the simulated amounts of O*, DFT's layers rebuild the face or react, so their saturation is unsure, and a real face may go on reacting.", "rev-vdW-DF2": 498.0, "r²SCAN+rVV10": 523.0, "optB88-vdW": 473.0, "RPBE": 573.0}, {"member": "Rh(111)", "note": "None up to 923 K in RPBE. With shared crowding, 723 K. The cycles already deposit from 623 K in rev-vdW-DF2 (solid C), 648 K in r²SCAN+rVV10 (solid C) and 623 K in optB88-vdW (solid C), and only the favouring of that solid keeps this from counting. How much of it would form wasn't calculated. At 400 °C rev-vdW-DF2 favours solid C after Rh(C2H4)2Cp, by 0.82 eV an atom. The model keeps such atoms on top, for another dose to remove, so a real film may be less pure, or that solid. The precursor's carbon has no sink in the model's main runs, so any that stays shuts the face, and limits the growth by assumption. A lack of deposition by the precursor alone, or a window's upper end, is therefore no sign that it's stable. In the other limit, if its carbon can also become graphite with no barrier, which may be too easy, the precursor alone first goes on depositing at 350 °C in rev-vdW-DF2. Only bare C atoms and chains become graphite, so any other fragments can jam the face, and delay that by over 100 K. At 350 °C in rev-vdW-DF2; 375 °C in r²SCAN+rVV10 the cycles don't settle, but swing, and their mean is given. Such swings need the model's uniform layer, and may not be real.", "rev-vdW-DF2": 648.0, "r²SCAN+rVV10": 673.0, "optB88-vdW": 648.0}, {"member": "Rh(211)", "note": "With shared crowding, 873 K. At 325 °C rev-vdW-DF2 favours solid C after Rh(C2H4)2Cp, by 0.85 eV an atom. The model keeps such atoms on top, for another dose to remove, so a real film may be less pure, or that solid. In the model all sites are alike, and each fragment and top has the best place that was found, so on this face every site can act as the step's edge, and the terraces have no paths of their own. As the precursor lands, a ligand already lets go of much of its hold on the metal, so its binding includes that, and its first barriers aren't those of the whole molecule. Whether a search finds such a form is partly chance, and can make similar precursors' binding differ by over 2 eV. The precursor's carbon has no sink in the model's main runs, so any that stays shuts the face, and limits the growth by assumption. A lack of deposition by the precursor alone, or a window's upper end, is therefore no sign that it's stable. In the other limit, if its carbon can also become graphite with no barrier, which may be too easy, the precursor alone first goes on depositing at 325 °C in rev-vdW-DF2. Only bare C atoms and chains become graphite, so any other fragments can jam the face, and delay that by over 100 K.", "rev-vdW-DF2": 498.0, "r²SCAN+rVV10": 523.0, "optB88-vdW": 498.0, "RPBE": 523.0}], "agreement": {"margin": 25.0, "all methods but RPBE": {"on_each_member's_sign": {"agree": 3, "disagree": 0}, "on_each_pair's_order": {"agree": 2, "disagree": 0, "too_close_to_tell": 1}}, "all methods": {"on_each_member's_sign": {"agree": 3, "disagree": 0}, "on_each_pair's_order": {"agree": 2, "disagree": 0, "too_close_to_tell": 1}}, "r²SCAN+rVV10 against rev-vdW-DF2": {"on_each_member's_sign": {"agree": 3, "disagree": 0}, "on_each_pair's_order": {"agree": 2, "disagree": 0, "too_close_to_tell": 1}, "mean_difference": 25.0, "mean_absolute_difference_as_percent_of_the_mean_size": 4.6, "mean_absolute_difference_in_changes_between_members_as_percent_of_their_mean_size": 0.0}, "optB88-vdW against rev-vdW-DF2": {"on_each_member's_sign": {"agree": 3, "disagree": 0}, "on_each_pair's_order": {"agree": 2, "disagree": 0, "too_close_to_tell": 1}, "mean_difference": -8.33, "mean_absolute_difference_as_percent_of_the_mean_size": 1.5, "mean_absolute_difference_in_changes_between_members_as_percent_of_their_mean_size": 16.7}, "RPBE against rev-vdW-DF2": {"on_each_member's_sign": {"agree": 2, "disagree": 0}, "on_each_pair's_order": {"agree": 0, "disagree": 0, "too_close_to_tell": 1}, "mean_difference": 50.0, "mean_absolute_difference_as_percent_of_the_mean_size": 10.0, "mean_absolute_difference_in_changes_between_members_as_percent_of_their_mean_size": null}}}, {"quantity": "the lowest temperature at which one dose of the precursor by itself leaves a C atom a nm² in broken ligands, in K", "methods_and_checks": ["Our own mean-field simulations of thermal ALD on one face of the film, every 25 °C from 50 to 650 °C, with rate constants from plane-wave DFT: rev-vdW-DF2's structures and vibrations, and each functional's single points. Doses are 10 Pa of the precursor for 2 s and 100 Pa of each co-reactant for 10 s. optB88-vdW is close kin to rev-vdW-DF2, and RPBE has no dispersion, which can give a molecule a false barrier to landing. The model has only the film's own surface and buries free carbon only where a quantity says so, so it can miss the decomposition that ends a real window. It assumes that by-products never return, so that an uphill cycle can run, that a dose of Si or B limits itself, and that just one layer of a compound film can react in a cycle, and mixes freely. It also assumes that H and a co-reactant's own species don't crowd the precursor's, though in DFT's layers they do. Many windows rest on that, so a note gives rev-vdW-DF2's value with shared crowding where it differs. Each cycle has its own list of steps, whose choice can change a carbon-bearing precursor's growth hundreds of times, and decide whether there is any. A full layer can jam, since a step's products need their whole size in it, which can give a false lack of growth. Growth can be very sensitive to those sizes: making one residue 7% smaller cut one cycle's a hundredfold, and giving fragments that differ only in H their own sizes, in place of one, moved some onsets by over 200 K, in several functionals alike. Growth counts as the film's where it's near its composition, the precursor doesn't go on depositing with its residues, and no one foreign solid stays favoured, with over one atom a nm² of its foreign elements on the face, through all the doses (in unlimited growth, the precursor's) of the last cycle, or of most of the last ones where they swing. One usually is after some dose, so a real film may be impure. Growth doesn't count as self-limited where a longer dose of the precursor, or of a co-reactant with Al or Zn, was found to raise the deposit steeply, to several layers. All four functionals put every checked deposition from a halide, a carbonyl or RuO4 too far uphill, by about half of its enthalpy's mean size, so a lack of growth, or etching, may be false even where they agree. This model missed our pass mark against published processes (70% of each outcome right, and temperatures within 50 K, better than guessing their median and 75% in order). So did an earlier version, whose cases guided its changes. It ran at its own doses, on flat faces, and is fitted to no case, but wasn't built blind to any. Growth counted, self-limited or not, at any temperature that the paper tried, unless one foreign solid stayed favoured. The figures are rev-vdW-DF2's. Its new cases are too few for a pass. Of 6 processes that grew the metal, it grew it in 3, but all of those are just old cases with one more dose. In 6 that grew an oxide or a nitride, it grew no metal, but nothing else either. For 7 precursors, its temperatures of decomposition were a mean 219 K from the published ones (42% of the absolute temperature; +162 K with its sign), or 120 K (23%; +40 K) if their carbon can become graphite, against 85 K for guessing their median. Many of the published ones are only upper bounds, and one is disputed. On the old cases, which are no test of the changes, it grew the metal in 19 of the 24 that did (RPBE in 4, and rev-vdW-DF2 in 2 if every adsorbate crowds every other), and wrongly in 3 of the 11 that didn't. It was off by 78 K (16%; +58 K) in 18 lowest reported temperatures of growth, against 47 K for guessing, and by 267 K (50%; +255 K) in 8 of decomposition, or 126 K (24%; +37 K) with graphite, against 86 K. Temperatures outside 50 to 650 °C count as those ends, and without graphite 9 of the 15 precursors didn't decompose below 650 °C. Most of the processes that grew the metal burn the ligands of Ru, Rh or Ir, and none confirms the model's growth from a chloride, or of a silicide or an aluminide. The model also missed our pass mark on published processes for Co, Cu, Ni, Pt, W and four nitrides, with no silicide or aluminide among them. They were listed beforehand, but the model was then changed after runs on closely related cycles, and a few weren't calculated. In rev-vdW-DF2 it grew the metal in 13 of 15 that did (7 if every adsorbate crowds every other, and 4 in RPBE), though two of those were only a Cu precursor's own decomposition. The count stayed at 13 until more of nitrogen's steps were added, which made it 14, but that came after these results had been seen, so the gain is no test. It grew the metal in just 2 of 12 more that had been set aside as poorer tests. It grew a conducting nitride in 2 of 10 that did, and only from 450 °C. Of 28 that gave an oxide, another nitride or nothing, it wrongly grew the conductor in 11 (4 with that crowding), and nothing in 14. With O₂ or O₃ as the only co-reactant, all 12 processes of Co, Cu, Ni and W really gave oxides, but it gave the metal in 7. It was off by a mean 122 K (23% of the absolute temperature; +89 K with its sign) in 11 lowest reported temperatures of growth, most of all on the nitrides, against 79 K for guessing their median. In 11 temperatures of decomposition, many only bounds and none on Cu or Ni, it was off by 264 K (51%; +264 K), or 135 K (26%; +84 K) with graphite, against 66 K. Those figures count as 650 °C the 2 that didn't grow below that, and the 7 that didn't decompose (1 with graphite)."], "members": [{"member": "Rh(100)", "note": "Perhaps lower in rev-vdW-DF2, r²SCAN+rVV10 and optB88-vdW. As the precursor lands, a ligand already lets go of much of its hold on the metal, so its binding includes that, and its first barriers aren't those of the whole molecule. Whether a search finds such a form is partly chance, and can make similar precursors' binding differ by over 2 eV. The precursor's carbon has no sink in the model's main runs, so any that stays shuts the face, and limits the growth by assumption. A lack of deposition by the precursor alone, or a window's upper end, is therefore no sign that it's stable. In the other limit, if its carbon can also become graphite with no barrier, which may be too easy, the precursor alone first goes on depositing at 225 °C in rev-vdW-DF2. Only bare C atoms and chains become graphite, so any other fragments can jam the face, and delay that by over 100 K.", "rev-vdW-DF2": 323.0, "r²SCAN+rVV10": 323.0, "optB88-vdW": 323.0, "RPBE": 373.0}, {"member": "Rh(111)", "note": "None up to 923 K in RPBE. Perhaps lower in rev-vdW-DF2, r²SCAN+rVV10 and optB88-vdW. The precursor's carbon has no sink in the model's main runs, so any that stays shuts the face, and limits the growth by assumption. A lack of deposition by the precursor alone, or a window's upper end, is therefore no sign that it's stable. In the other limit, if its carbon can also become graphite with no barrier, which may be too easy, the precursor alone first goes on depositing at 350 °C in rev-vdW-DF2. Only bare C atoms and chains become graphite, so any other fragments can jam the face, and delay that by over 100 K.", "rev-vdW-DF2": 323.0, "r²SCAN+rVV10": 323.0, "optB88-vdW": 323.0}, {"member": "Rh(211)", "note": "Perhaps lower in rev-vdW-DF2, r²SCAN+rVV10, optB88-vdW and RPBE. In the model all sites are alike, and each fragment and top has the best place that was found, so on this face every site can act as the step's edge, and the terraces have no paths of their own. As the precursor lands, a ligand already lets go of much of its hold on the metal, so its binding includes that, and its first barriers aren't those of the whole molecule. Whether a search finds such a form is partly chance, and can make similar precursors' binding differ by over 2 eV. The precursor's carbon has no sink in the model's main runs, so any that stays shuts the face, and limits the growth by assumption. A lack of deposition by the precursor alone, or a window's upper end, is therefore no sign that it's stable. In the other limit, if its carbon can also become graphite with no barrier, which may be too easy, the precursor alone first goes on depositing at 325 °C in rev-vdW-DF2. Only bare C atoms and chains become graphite, so any other fragments can jam the face, and delay that by over 100 K.", "rev-vdW-DF2": 323.0, "r²SCAN+rVV10": 323.0, "optB88-vdW": 323.0, "RPBE": 323.0}], "agreement": {"margin": 25.0, "all methods but RPBE": {"on_each_member's_sign": {"agree": 3, "disagree": 0}, "on_each_pair's_order": {"agree": 0, "disagree": 0, "too_close_to_tell": 3}}, "all methods": {"on_each_member's_sign": {"agree": 3, "disagree": 0}, "on_each_pair's_order": {"agree": 0, "disagree": 0, "too_close_to_tell": 3}}, "r²SCAN+rVV10 against rev-vdW-DF2": {"on_each_member's_sign": {"agree": 3, "disagree": 0}, "on_each_pair's_order": {"agree": 0, "disagree": 0, "too_close_to_tell": 3}, "mean_difference": 0.0, "mean_absolute_difference_as_percent_of_the_mean_size": 0.0, "mean_absolute_difference_in_changes_between_members_as_percent_of_their_mean_size": null}, "optB88-vdW against rev-vdW-DF2": {"on_each_member's_sign": {"agree": 3, "disagree": 0}, "on_each_pair's_order": {"agree": 0, "disagree": 0, "too_close_to_tell": 3}, "mean_difference": 0.0, "mean_absolute_difference_as_percent_of_the_mean_size": 0.0, "mean_absolute_difference_in_changes_between_members_as_percent_of_their_mean_size": null}, "RPBE against rev-vdW-DF2": {"on_each_member's_sign": {"agree": 2, "disagree": 0}, "on_each_pair's_order": {"agree": 0, "disagree": 0, "too_close_to_tell": 1}, "mean_difference": 25.0, "mean_absolute_difference_as_percent_of_the_mean_size": 7.7, "mean_absolute_difference_in_changes_between_members_as_percent_of_their_mean_size": null}}}, {"quantity": "the lowest temperature at which the precursor by itself goes on depositing if its carbon can also become graphite with no barrier, in K", "methods_and_checks": ["Our own mean-field simulations of thermal ALD on one face of the film, every 25 °C from 50 to 650 °C, with rate constants from plane-wave DFT: rev-vdW-DF2's structures and vibrations, and each functional's single points. Doses are 10 Pa of the precursor for 2 s and 100 Pa of each co-reactant for 10 s. optB88-vdW is close kin to rev-vdW-DF2, and RPBE has no dispersion, which can give a molecule a false barrier to landing. The model has only the film's own surface and buries free carbon only where a quantity says so, so it can miss the decomposition that ends a real window. It assumes that by-products never return, so that an uphill cycle can run, that a dose of Si or B limits itself, and that just one layer of a compound film can react in a cycle, and mixes freely. It also assumes that H and a co-reactant's own species don't crowd the precursor's, though in DFT's layers they do. Many windows rest on that, so a note gives rev-vdW-DF2's value with shared crowding where it differs. Each cycle has its own list of steps, whose choice can change a carbon-bearing precursor's growth hundreds of times, and decide whether there is any. A full layer can jam, since a step's products need their whole size in it, which can give a false lack of growth. Growth can be very sensitive to those sizes: making one residue 7% smaller cut one cycle's a hundredfold, and giving fragments that differ only in H their own sizes, in place of one, moved some onsets by over 200 K, in several functionals alike. Growth counts as the film's where it's near its composition, the precursor doesn't go on depositing with its residues, and no one foreign solid stays favoured, with over one atom a nm² of its foreign elements on the face, through all the doses (in unlimited growth, the precursor's) of the last cycle, or of most of the last ones where they swing. One usually is after some dose, so a real film may be impure. Growth doesn't count as self-limited where a longer dose of the precursor, or of a co-reactant with Al or Zn, was found to raise the deposit steeply, to several layers. All four functionals put every checked deposition from a halide, a carbonyl or RuO4 too far uphill, by about half of its enthalpy's mean size, so a lack of growth, or etching, may be false even where they agree. This model missed our pass mark against published processes (70% of each outcome right, and temperatures within 50 K, better than guessing their median and 75% in order). So did an earlier version, whose cases guided its changes. It ran at its own doses, on flat faces, and is fitted to no case, but wasn't built blind to any. Growth counted, self-limited or not, at any temperature that the paper tried, unless one foreign solid stayed favoured. The figures are rev-vdW-DF2's. Its new cases are too few for a pass. Of 6 processes that grew the metal, it grew it in 3, but all of those are just old cases with one more dose. In 6 that grew an oxide or a nitride, it grew no metal, but nothing else either. For 7 precursors, its temperatures of decomposition were a mean 219 K from the published ones (42% of the absolute temperature; +162 K with its sign), or 120 K (23%; +40 K) if their carbon can become graphite, against 85 K for guessing their median. Many of the published ones are only upper bounds, and one is disputed. On the old cases, which are no test of the changes, it grew the metal in 19 of the 24 that did (RPBE in 4, and rev-vdW-DF2 in 2 if every adsorbate crowds every other), and wrongly in 3 of the 11 that didn't. It was off by 78 K (16%; +58 K) in 18 lowest reported temperatures of growth, against 47 K for guessing, and by 267 K (50%; +255 K) in 8 of decomposition, or 126 K (24%; +37 K) with graphite, against 86 K. Temperatures outside 50 to 650 °C count as those ends, and without graphite 9 of the 15 precursors didn't decompose below 650 °C. Most of the processes that grew the metal burn the ligands of Ru, Rh or Ir, and none confirms the model's growth from a chloride, or of a silicide or an aluminide. The model also missed our pass mark on published processes for Co, Cu, Ni, Pt, W and four nitrides, with no silicide or aluminide among them. They were listed beforehand, but the model was then changed after runs on closely related cycles, and a few weren't calculated. In rev-vdW-DF2 it grew the metal in 13 of 15 that did (7 if every adsorbate crowds every other, and 4 in RPBE), though two of those were only a Cu precursor's own decomposition. The count stayed at 13 until more of nitrogen's steps were added, which made it 14, but that came after these results had been seen, so the gain is no test. It grew the metal in just 2 of 12 more that had been set aside as poorer tests. It grew a conducting nitride in 2 of 10 that did, and only from 450 °C. Of 28 that gave an oxide, another nitride or nothing, it wrongly grew the conductor in 11 (4 with that crowding), and nothing in 14. With O₂ or O₃ as the only co-reactant, all 12 processes of Co, Cu, Ni and W really gave oxides, but it gave the metal in 7. It was off by a mean 122 K (23% of the absolute temperature; +89 K with its sign) in 11 lowest reported temperatures of growth, most of all on the nitrides, against 79 K for guessing their median. In 11 temperatures of decomposition, many only bounds and none on Cu or Ni, it was off by 264 K (51%; +264 K), or 135 K (26%; +84 K) with graphite, against 66 K. Those figures count as 650 °C the 2 that didn't grow below that, and the 7 that didn't decompose (1 with graphite)."], "members": [{"member": "Rh(100)", "note": "With shared crowding, 473 K. As the precursor lands, a ligand already lets go of much of its hold on the metal, so its binding includes that, and its first barriers aren't those of the whole molecule. Whether a search finds such a form is partly chance, and can make similar precursors' binding differ by over 2 eV. The precursor's carbon has no sink in the model's main runs, so any that stays shuts the face, and limits the growth by assumption. A lack of deposition by the precursor alone, or a window's upper end, is therefore no sign that it's stable. In the other limit, if its carbon can also become graphite with no barrier, which may be too easy, the precursor alone first goes on depositing at 225 °C in rev-vdW-DF2. Only bare C atoms and chains become graphite, so any other fragments can jam the face, and delay that by over 100 K.", "rev-vdW-DF2": 498.0, "r²SCAN+rVV10": 523.0, "optB88-vdW": 448.0, "RPBE": 473.0}, {"member": "Rh(111)", "note": "No temperature can be given in RPBE. The precursor's carbon has no sink in the model's main runs, so any that stays shuts the face, and limits the growth by assumption. A lack of deposition by the precursor alone, or a window's upper end, is therefore no sign that it's stable. In the other limit, if its carbon can also become graphite with no barrier, which may be too easy, the precursor alone first goes on depositing at 350 °C in rev-vdW-DF2. Only bare C atoms and chains become graphite, so any other fragments can jam the face, and delay that by over 100 K.", "rev-vdW-DF2": 623.0, "r²SCAN+rVV10": 648.0, "optB88-vdW": 648.0}, {"member": "Rh(211)", "note": "With shared crowding, 473 K. In the model all sites are alike, and each fragment and top has the best place that was found, so on this face every site can act as the step's edge, and the terraces have no paths of their own. As the precursor lands, a ligand already lets go of much of its hold on the metal, so its binding includes that, and its first barriers aren't those of the whole molecule. Whether a search finds such a form is partly chance, and can make similar precursors' binding differ by over 2 eV. The precursor's carbon has no sink in the model's main runs, so any that stays shuts the face, and limits the growth by assumption. A lack of deposition by the precursor alone, or a window's upper end, is therefore no sign that it's stable. In the other limit, if its carbon can also become graphite with no barrier, which may be too easy, the precursor alone first goes on depositing at 325 °C in rev-vdW-DF2. Only bare C atoms and chains become graphite, so any other fragments can jam the face, and delay that by over 100 K.", "rev-vdW-DF2": 598.0, "r²SCAN+rVV10": 648.0, "optB88-vdW": 623.0, "RPBE": 448.0}], "agreement": {"margin": 25.0, "all methods but RPBE": {"on_each_member's_sign": {"agree": 3, "disagree": 0}, "on_each_pair's_order": {"agree": 2, "disagree": 0, "too_close_to_tell": 1}}, "all methods": {"on_each_member's_sign": {"agree": 3, "disagree": 0}, "on_each_pair's_order": {"agree": 1, "disagree": 0, "too_close_to_tell": 2}}, "r²SCAN+rVV10 against rev-vdW-DF2": {"on_each_member's_sign": {"agree": 3, "disagree": 0}, "on_each_pair's_order": {"agree": 2, "disagree": 0, "too_close_to_tell": 1}, "mean_difference": 33.3, "mean_absolute_difference_as_percent_of_the_mean_size": 5.8, "mean_absolute_difference_in_changes_between_members_as_percent_of_their_mean_size": 20.0}, "optB88-vdW against rev-vdW-DF2": {"on_each_member's_sign": {"agree": 3, "disagree": 0}, "on_each_pair's_order": {"agree": 2, "disagree": 0, "too_close_to_tell": 1}, "mean_difference": 0.0, "mean_absolute_difference_as_percent_of_the_mean_size": 5.8, "mean_absolute_difference_in_changes_between_members_as_percent_of_their_mean_size": 60.0}, "RPBE against rev-vdW-DF2": {"on_each_member's_sign": {"agree": 2, "disagree": 0}, "on_each_pair's_order": {"agree": 0, "disagree": 0, "too_close_to_tell": 1}, "mean_difference": -87.5, "mean_absolute_difference_as_percent_of_the_mean_size": 16.0, "mean_absolute_difference_in_changes_between_members_as_percent_of_their_mean_size": 125.0}}}, {"quantity": "the width of the film's window of self-limited growth up to 400 °C, in K (25 for each temperature in it)", "methods_and_checks": ["Our own mean-field simulations of thermal ALD on one face of the film, every 25 °C from 50 to 650 °C, with rate constants from plane-wave DFT: rev-vdW-DF2's structures and vibrations, and each functional's single points. Doses are 10 Pa of the precursor for 2 s and 100 Pa of each co-reactant for 10 s. optB88-vdW is close kin to rev-vdW-DF2, and RPBE has no dispersion, which can give a molecule a false barrier to landing. The model has only the film's own surface and buries free carbon only where a quantity says so, so it can miss the decomposition that ends a real window. It assumes that by-products never return, so that an uphill cycle can run, that a dose of Si or B limits itself, and that just one layer of a compound film can react in a cycle, and mixes freely. It also assumes that H and a co-reactant's own species don't crowd the precursor's, though in DFT's layers they do. Many windows rest on that, so a note gives rev-vdW-DF2's value with shared crowding where it differs. Each cycle has its own list of steps, whose choice can change a carbon-bearing precursor's growth hundreds of times, and decide whether there is any. A full layer can jam, since a step's products need their whole size in it, which can give a false lack of growth. Growth can be very sensitive to those sizes: making one residue 7% smaller cut one cycle's a hundredfold, and giving fragments that differ only in H their own sizes, in place of one, moved some onsets by over 200 K, in several functionals alike. Growth counts as the film's where it's near its composition, the precursor doesn't go on depositing with its residues, and no one foreign solid stays favoured, with over one atom a nm² of its foreign elements on the face, through all the doses (in unlimited growth, the precursor's) of the last cycle, or of most of the last ones where they swing. One usually is after some dose, so a real film may be impure. Growth doesn't count as self-limited where a longer dose of the precursor, or of a co-reactant with Al or Zn, was found to raise the deposit steeply, to several layers. All four functionals put every checked deposition from a halide, a carbonyl or RuO4 too far uphill, by about half of its enthalpy's mean size, so a lack of growth, or etching, may be false even where they agree. This model missed our pass mark against published processes (70% of each outcome right, and temperatures within 50 K, better than guessing their median and 75% in order). So did an earlier version, whose cases guided its changes. It ran at its own doses, on flat faces, and is fitted to no case, but wasn't built blind to any. Growth counted, self-limited or not, at any temperature that the paper tried, unless one foreign solid stayed favoured. The figures are rev-vdW-DF2's. Its new cases are too few for a pass. Of 6 processes that grew the metal, it grew it in 3, but all of those are just old cases with one more dose. In 6 that grew an oxide or a nitride, it grew no metal, but nothing else either. For 7 precursors, its temperatures of decomposition were a mean 219 K from the published ones (42% of the absolute temperature; +162 K with its sign), or 120 K (23%; +40 K) if their carbon can become graphite, against 85 K for guessing their median. Many of the published ones are only upper bounds, and one is disputed. On the old cases, which are no test of the changes, it grew the metal in 19 of the 24 that did (RPBE in 4, and rev-vdW-DF2 in 2 if every adsorbate crowds every other), and wrongly in 3 of the 11 that didn't. It was off by 78 K (16%; +58 K) in 18 lowest reported temperatures of growth, against 47 K for guessing, and by 267 K (50%; +255 K) in 8 of decomposition, or 126 K (24%; +37 K) with graphite, against 86 K. Temperatures outside 50 to 650 °C count as those ends, and without graphite 9 of the 15 precursors didn't decompose below 650 °C. Most of the processes that grew the metal burn the ligands of Ru, Rh or Ir, and none confirms the model's growth from a chloride, or of a silicide or an aluminide. The model also missed our pass mark on published processes for Co, Cu, Ni, Pt, W and four nitrides, with no silicide or aluminide among them. They were listed beforehand, but the model was then changed after runs on closely related cycles, and a few weren't calculated. In rev-vdW-DF2 it grew the metal in 13 of 15 that did (7 if every adsorbate crowds every other, and 4 in RPBE), though two of those were only a Cu precursor's own decomposition. The count stayed at 13 until more of nitrogen's steps were added, which made it 14, but that came after these results had been seen, so the gain is no test. It grew the metal in just 2 of 12 more that had been set aside as poorer tests. It grew a conducting nitride in 2 of 10 that did, and only from 450 °C. Of 28 that gave an oxide, another nitride or nothing, it wrongly grew the conductor in 11 (4 with that crowding), and nothing in 14. With O₂ or O₃ as the only co-reactant, all 12 processes of Co, Cu, Ni and W really gave oxides, but it gave the metal in 7. It was off by a mean 122 K (23% of the absolute temperature; +89 K with its sign) in 11 lowest reported temperatures of growth, most of all on the nitrides, against 79 K for guessing their median. In 11 temperatures of decomposition, many only bounds and none on Cu or Ni, it was off by 264 K (51%; +264 K), or 135 K (26%; +84 K) with graphite, against 66 K. Those figures count as 650 °C the 2 that didn't grow below that, and the 7 that didn't decompose (1 with graphite)."], "members": [{"member": "Rh(100)", "note": "With shared crowding, 0 K. The precursor's own deposition leaves 25 K of rev-vdW-DF2's window if its carbon can also become graphite with no barrier. At 325 °C rev-vdW-DF2 favours solid C after Rh(C2H4)2Cp, by 0.68 eV an atom. The model keeps such atoms on top, for another dose to remove, so a real film may be less pure, or that solid. As the precursor lands, a ligand already lets go of much of its hold on the metal, so its binding includes that, and its first barriers aren't those of the whole molecule. Whether a search finds such a form is partly chance, and can make similar precursors' binding differ by over 2 eV. The precursor's carbon has no sink in the model's main runs, so any that stays shuts the face, and limits the growth by assumption. A lack of deposition by the precursor alone, or a window's upper end, is therefore no sign that it's stable. In the other limit, if its carbon can also become graphite with no barrier, which may be too easy, the precursor alone first goes on depositing at 225 °C in rev-vdW-DF2. Only bare C atoms and chains become graphite, so any other fragments can jam the face, and delay that by over 100 K. Near or below the simulated amounts of O*, DFT's layers rebuild the face or react, so their saturation is unsure, and a real face may go on reacting.", "rev-vdW-DF2": 200.0, "r²SCAN+rVV10": 175.0, "optB88-vdW": 225.0, "RPBE": 125.0}, {"member": "Rh(111)", "note": "With shared crowding, 0 K. The precursor's own deposition leaves 0 K of rev-vdW-DF2's window if its carbon can also become graphite with no barrier. At 400 °C rev-vdW-DF2 favours solid C after Rh(C2H4)2Cp, by 0.82 eV an atom. The model keeps such atoms on top, for another dose to remove, so a real film may be less pure, or that solid. The precursor's carbon has no sink in the model's main runs, so any that stays shuts the face, and limits the growth by assumption. A lack of deposition by the precursor alone, or a window's upper end, is therefore no sign that it's stable. In the other limit, if its carbon can also become graphite with no barrier, which may be too easy, the precursor alone first goes on depositing at 350 °C in rev-vdW-DF2. Only bare C atoms and chains become graphite, so any other fragments can jam the face, and delay that by over 100 K. At 350 °C in rev-vdW-DF2; 375 °C in r²SCAN+rVV10 the cycles don't settle, but swing, and their mean is given. Such swings need the model's uniform layer, and may not be real.", "rev-vdW-DF2": 50.0, "r²SCAN+rVV10": 25.0, "optB88-vdW": 50.0, "RPBE": 0.0}, {"member": "Rh(211)", "note": "With shared crowding, 0 K. The precursor's own deposition leaves 100 K of rev-vdW-DF2's window if its carbon can also become graphite with no barrier. At 325 °C rev-vdW-DF2 favours solid C after Rh(C2H4)2Cp, by 0.85 eV an atom. The model keeps such atoms on top, for another dose to remove, so a real film may be less pure, or that solid. In the model all sites are alike, and each fragment and top has the best place that was found, so on this face every site can act as the step's edge, and the terraces have no paths of their own. As the precursor lands, a ligand already lets go of much of its hold on the metal, so its binding includes that, and its first barriers aren't those of the whole molecule. Whether a search finds such a form is partly chance, and can make similar precursors' binding differ by over 2 eV. The precursor's carbon has no sink in the model's main runs, so any that stays shuts the face, and limits the growth by assumption. A lack of deposition by the precursor alone, or a window's upper end, is therefore no sign that it's stable. In the other limit, if its carbon can also become graphite with no barrier, which may be too easy, the precursor alone first goes on depositing at 325 °C in rev-vdW-DF2. Only bare C atoms and chains become graphite, so any other fragments can jam the face, and delay that by over 100 K.", "rev-vdW-DF2": 200.0, "r²SCAN+rVV10": 175.0, "optB88-vdW": 200.0, "RPBE": 175.0}], "agreement": {"margin": 25.0, "all methods but RPBE": {"on_each_member's_sign": {"agree": 2, "disagree": 0, "too_close_to_tell": 1}, "on_each_pair's_order": {"agree": 2, "disagree": 0, "too_close_to_tell": 1}}, "all methods": {"on_each_member's_sign": {"agree": 2, "disagree": 0, "too_close_to_tell": 1}, "on_each_pair's_order": {"agree": 2, "disagree": 0, "too_close_to_tell": 1}}, "r²SCAN+rVV10 against rev-vdW-DF2": {"on_each_member's_sign": {"agree": 2, "disagree": 0, "too_close_to_tell": 1}, "on_each_pair's_order": {"agree": 2, "disagree": 0, "too_close_to_tell": 1}, "mean_difference": -25.0, "mean_absolute_difference_as_percent_of_the_mean_size": 16.7, "mean_absolute_difference_in_changes_between_members_as_percent_of_their_mean_size": 0.0}, "optB88-vdW against rev-vdW-DF2": {"on_each_member's_sign": {"agree": 3, "disagree": 0}, "on_each_pair's_order": {"agree": 2, "disagree": 0, "too_close_to_tell": 1}, "mean_difference": 8.33, "mean_absolute_difference_as_percent_of_the_mean_size": 5.6, "mean_absolute_difference_in_changes_between_members_as_percent_of_their_mean_size": 16.7}, "RPBE against rev-vdW-DF2": {"on_each_member's_sign": {"agree": 2, "disagree": 0, "too_close_to_tell": 1}, "on_each_pair's_order": {"agree": 2, "disagree": 0, "too_close_to_tell": 1}, "mean_difference": -50.0, "mean_absolute_difference_as_percent_of_the_mean_size": 33.3, "mean_absolute_difference_in_changes_between_members_as_percent_of_their_mean_size": 33.3}}}]}